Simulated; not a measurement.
{"material": "P2₁/m HfTe₃(001) on P4/nmm LaOF(100)", "family": "metals on semiconductors and insulators", "design": {"substrate": "LaOF", "film": "HfTe3", "fit": 1}, "method": "One abrupt interface between two stoichiometric slabs in vacuum, at 0 K, with the film strained to the substrate. Indices are on the axes of each space group's standard setting. Each crystal was relaxed beforehand in r²SCAN+rVV10 in VASP. The learned potential PET-MAD ranked its faces and endings, and with D3 chose the arrangement, and but for magnetic metals and some other magnets set the film's thinning and inner displacements and each slab's far face, which DFT holds as they are. r²SCAN+rVV10 in our DFT code (PAW, 480 eV, dipole correction) relaxed up to 6 Å on each side of the interface, and the same atoms of each slab alone, for up to three pairs of endings. The values are those of the pair with the highest work of separation less the cost of its two cuts, which is the potential's less what the bare slabs gain in DFT. Band edges are those of the unstrained bulk crystals in HSE06, plus any spin–orbit shift from r²SCAN in VASP, lined up by the atoms' potentials in each slab's middle, and followed to the interface along any field there.", "check_against_measurements": {"summary": "The barriers were compared with published measurements on 249 pairs, whatever face was measured and with a pair's two barriers related by its measured gap, and were 0.45 eV off for electrons and 0.53 for holes (root mean square), with the largest misses on wide gaps. Their differences between two substrates under one metal beat predicting none, though for electrons only narrowly without the gaps of over 5 eV, but those between two metals on one substrate didn't: they were 0.44 eV off against 0.38, though 70% of those measured at 0.2 eV or more had the right sign. The works were compared with those of 62 pairs, mostly from liquid drops on ceramics or glass and then raised by 28% (the median by which the solid metals' calculated surface energies exceed their liquids' measured surface tensions), and were 0.76 J/m² too high on average, most of all on nitrides, SiC and diamond, and their differences were worse than predicting none (1.04 against 0.54 J/m²). The dipole is unchecked. Where two metals' barriers were calculated to differ by 0.65 eV or more, the measured difference was typically a third of that, so a ranking of metals is the calculation's, and may not hold in real contacts. The 25 electron barriers that were calculated at 0.6 eV or less, with 1.5 eV or more for holes, were 0.5 eV too low on average. About a fifth of the library was added after this comparison: most of its magnets, ordered alloys and semimetals, every crystal of over 24 atoms, and those with Pr, Nd or a noble gas. Eleven electron barriers with those metals, seven of them Cr's, were then 0.77 eV off, or 0.43 without Cr on BN, which was 2.2 eV too low. Three more were stopped unfinished.", "properties": {"electron barrier": {"bar": "missed, with an error in a change of substrate of 0.63 eV, against a bar of 0.40 and 1.31 for predicting no change", "least_change_taken_as_resolved": "0.65 eV"}, "hole barrier": {"bar": "missed, with an error in a change of substrate of 0.80 eV, against a bar of 0.40 and 1.71 for predicting no change", "least_change_taken_as_resolved": "0.8 eV"}}, "failed": {"a barrier's change between two metals on one substrate": "an error of 0.44 eV, against a bar of 0.40 and 0.38 for predicting no change", "work of separation": "an error in a change of 1.04 J/m², against a bar of 0.45 and 0.54 for predicting no change"}}, "known_limit": "Against measurements of liquid metals on crystals with a gap, this method's works of separation did worse than predicting no change. They are those of ideal, clean faces, and can be many times the measured ones, above all on diamond, SiC and nitrides.", "warnings": ["Nothing tests how far the two crystals would react in time, or whether this interface could be grown. Other faces, endings or oxygen contents can give very different values."], "substrate": {"formula": "LaOF", "space_group": "P4/nmm", "lattice_lengths_A": [4.059, 4.059, 5.797], "face": "(100)", "cells_in_the_ending": 1, "outer_planes_before_relaxing": "LaOF, LaOF at 2.0 Å", "on_the_relaxed_bare_face": "each element's outermost atom lies at a depth of 0.0 Å for O, 0.1 Å for F and 0.1 Å for La", "hse06_gap_eV": 6.39, "r2scan_rvv10_gap_without_spin_orbit_coupling_eV": 5.02, "spin_orbit_coupling_included": true, "bare_ionisation_energy_eV": 5.82, "bare_electron_affinity_eV": -0.57}, "film": {"formula": "HfTe3", "space_group": "P2_1/m", "lattice_lengths_A": [5.902, 3.93, 10.174], "face": "(001)", "cells_in_the_ending": 1, "outer_planes_before_relaxing": "Te₂, Hf at 1.7 Å, Te at 2.8 Å", "on_the_relaxed_bare_face": "each element's outermost atom lies at a depth of 0.0 Å for Te and 1.7 Å for Hf", "note": "The lattice lengths are the unstrained crystal's, and the bare levels the strained film's.", "bare_work_function_eV": 4.97}, "fit": "1 cell of HfTe₃(001) on 1 of LaOF(100), with [010] along [010], in 23.5 Å² and 43 atoms; the film is strained by +3.3% and −1.8% in the plane and −0.9% along its normal", "values": {"electron_barrier_eV": 5.35, "hole_barrier_eV": 1.04, "work_of_separation_J_per_m2": 0.35, "shortest_distance_across_A": 3.67, "interface_dipole_eV": 0.19}, "standard_errors": {}, "definitions": {"electron_barrier_eV": "The substrate's conduction edge less the Fermi level.", "hole_barrier_eV": "The Fermi level less the substrate's valence edge.", "work_of_separation_J_per_m2": "The energy to part the interface into two relaxed slabs, with the film still strained.", "shortest_distance_across_A": "The shortest distance between an atom of the substrate and one of the film.", "interface_dipole_eV": "How far joining raises the film's levels against the substrate's, from where a common vacuum level puts them."}, "search": ["the learned potential PET-MAD, with D3's dispersion, relaxed 32 placings, and has a work of separation of 0.57 J/m² for this one", "LaOF ends, before relaxing and in one cell of its face, in LaOF, LaOF at 2.0 Å", "HfTe₃ ends, before relaxing and in one cell of its face, in Te₂, Hf at 1.7 Å, Te at 2.8 Å"], "other_endings": [], "bonding": "shortest distance across 3.67 Å (Te–La, the film's atom first); contacts within 1.17 times their covalent radii and 0.7 Å of both atoms' shortest: Te–La 8.5 per nm² at 3.67 Å", "structure": {"cell_A": [[4.059, 0.0, 0.0], [0.0, 5.797, 0.0], [0.0, 0.0, 50.4]], "symbols": "La O F La O F La O F La O F La O F La O F La O F La O F La O F Te Te Hf Te Te Hf Te Te Te Te Hf Te Te Hf Te Te", "substrate_atoms": 27, "positions_from_the_learned_potential_A": [[2.03, 1.3, 7.28], [0.0, 0.12, 7.19], [0.01, 2.89, 7.26], [4.06, 4.57, 9.12], [2.03, 0.05, 9.19], [2.03, 2.91, 9.21], [2.03, 1.25, 11.28], [4.06, 5.79, 11.24], [0.0, 2.9, 11.24], [0.0, 4.54, 13.28], [2.03, 0.0, 13.28], [2.03, 2.9, 13.28], [2.03, 1.25, 15.31], [0.0, 0.0, 15.31], [0.0, 2.9, 15.31], [0.0, 4.54, 17.34], [2.03, 0.0, 17.34], [2.03, 2.9, 17.34], [2.03, 1.24, 19.37], [0.0, 5.78, 19.35], [0.0, 2.88, 19.34], [4.06, 4.55, 21.5], [2.03, 0.0, 21.38], [2.03, 2.88, 21.38], [2.03, 1.26, 23.34], [0.0, 0.12, 23.35], [4.06, 2.85, 23.28], [4.05, 4.1, 43.21], [4.05, 1.29, 43.21], [2.02, 2.7, 41.58], [2.02, 5.59, 40.4], [4.05, 2.7, 39.42], [4.05, 5.59, 38.24], [2.02, 1.22, 36.64], [2.02, 4.2, 36.58], [4.05, 2.71, 33.25], [4.05, 5.68, 33.21], [2.02, 1.31, 31.6], [2.01, 4.2, 30.41], [4.05, 1.31, 29.44], [4.04, 4.21, 28.27], [2.01, 5.63, 26.64], [2.02, 2.78, 26.63]], "relaxed_positions_A": [[2.03, 1.3, 7.28], [0.0, 0.12, 7.19], [0.01, 2.89, 7.26], [4.06, 4.57, 9.12], [2.03, 0.05, 9.19], [2.03, 2.91, 9.21], [2.03, 1.25, 11.28], [4.06, 5.79, 11.24], [0.0, 2.9, 11.24], [0.0, 4.54, 13.28], [2.03, 0.0, 13.28], [2.03, 2.9, 13.28], [2.03, 1.25, 15.31], [0.0, 0.0, 15.31], [0.0, 2.9, 15.31], [0.0, 4.54, 17.34], [2.03, 0.0, 17.34], [2.03, 2.9, 17.34], [2.03, 1.26, 19.34], [-0.0, 5.8, 19.37], [-0.0, 2.9, 19.37], [4.06, 4.57, 21.48], [2.03, 0.03, 21.4], [2.03, 2.91, 21.37], [2.03, 1.31, 23.28], [-0.0, 0.16, 23.41], [4.06, 2.9, 23.34], [4.05, 4.12, 43.23], [4.05, 1.3, 43.22], [2.02, 2.71, 41.6], [2.02, 5.6, 40.42], [4.04, 2.71, 39.44], [4.05, 5.6, 38.26], [2.02, 1.24, 36.66], [2.01, 4.21, 36.59], [4.04, 2.72, 33.26], [4.05, 5.69, 33.22], [2.02, 1.32, 31.62], [2.02, 4.22, 30.43], [4.05, 1.32, 29.46], [4.05, 4.22, 28.3], [2.02, 5.6, 26.63], [2.02, 2.84, 26.61]], "largest_force_eV_per_A": 0.033}, "run_times": ["structure search with the learned potential PET-MAD and D3 (43 atoms): 117 s on 16 vCPUs (Intel Xeon).", "r²SCAN+rVV10 potentials and edges of a bulk crystal in our DFT code (6 atoms): 4 s on 16 vCPUs (AMD EPYC).", "HSE06 band edges of a bulk crystal in our DFT code (6 atoms): 8 s on 16 vCPUs (AMD EPYC).", "r²SCAN+rVV10 relaxation of a slab in our DFT code, 3 runs (16 to 43 atoms): 49 to 211 s each on 16 vCPUs (Intel Xeon).", "r²SCAN+rVV10 single point of a slab in our DFT code, 3 runs (16 to 43 atoms): 43 to 130 s each on 16 vCPUs (Intel Xeon)."]}